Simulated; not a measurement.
{"material": "P6₃/mmc AuSn(10-11) on Fm-3m HfO₂(111)", "family": "metals on semiconductors and insulators", "design": {"substrate": "HfO2 Fm-3m", "film": "AuSn", "fit": 1}, "method": "One abrupt interface between two stoichiometric slabs in vacuum, at 0 K, with the film strained to the substrate. Indices are on the axes of each space group's standard setting. Each crystal was relaxed beforehand in r²SCAN+rVV10 in VASP. The learned potential PET-MAD ranked its faces and endings, and with D3 chose the arrangement, and but for magnetic metals and some other magnets set the film's thinning and inner displacements and each slab's far face, which DFT holds as they are. r²SCAN+rVV10 in our DFT code (PAW, 480 eV, dipole correction) relaxed up to 6 Å on each side of the interface, and the same atoms of each slab alone, for up to three pairs of endings. The values are those of the pair with the highest work of separation less the cost of its two cuts, which is the potential's less what the bare slabs gain in DFT. Band edges are those of the unstrained bulk crystals in HSE06, plus any spin–orbit shift from r²SCAN in VASP, lined up by the atoms' potentials in each slab's middle, and followed to the interface along any field there.", "check_against_measurements": {"summary": "The barriers were compared with published measurements on 249 pairs, whatever face was measured and with a pair's two barriers related by its measured gap, and were 0.45 eV off for electrons and 0.53 for holes (root mean square), with the largest misses on wide gaps. Their differences between two substrates under one metal beat predicting none, though for electrons only narrowly without the gaps of over 5 eV, but those between two metals on one substrate didn't: they were 0.44 eV off against 0.38, though 70% of those measured at 0.2 eV or more had the right sign. The works were compared with those of 62 pairs, mostly from liquid drops on ceramics or glass and then raised by 28% (the median by which the solid metals' calculated surface energies exceed their liquids' measured surface tensions), and were 0.76 J/m² too high on average, most of all on nitrides, SiC and diamond, and their differences were worse than predicting none (1.04 against 0.54 J/m²). The dipole is unchecked. Where two metals' barriers were calculated to differ by 0.65 eV or more, the measured difference was typically a third of that, so a ranking of metals is the calculation's, and may not hold in real contacts. The 25 electron barriers that were calculated at 0.6 eV or less, with 1.5 eV or more for holes, were 0.5 eV too low on average. About a fifth of the library was added after this comparison: most of its magnets, ordered alloys and semimetals, every crystal of over 24 atoms, and those with Pr, Nd or a noble gas. Eleven electron barriers with those metals, seven of them Cr's, were then 0.77 eV off, or 0.43 without Cr on BN, which was 2.2 eV too low. Three more were stopped unfinished.", "properties": {"electron barrier": {"bar": "missed, with an error in a change of substrate of 0.63 eV, against a bar of 0.40 and 1.31 for predicting no change", "least_change_taken_as_resolved": "0.65 eV"}, "hole barrier": {"bar": "missed, with an error in a change of substrate of 0.80 eV, against a bar of 0.40 and 1.71 for predicting no change", "least_change_taken_as_resolved": "0.8 eV"}}, "failed": {"a barrier's change between two metals on one substrate": "an error of 0.44 eV, against a bar of 0.40 and 0.38 for predicting no change", "work of separation": "an error in a change of 1.04 J/m², against a bar of 0.45 and 0.54 for predicting no change"}}, "known_limit": "Against measurements of liquid metals on crystals with a gap, this method's works of separation did worse than predicting no change. They are those of ideal, clean faces, and can be many times the measured ones, above all on diamond, SiC and nitrides. Our DFT code often warns that a k-mesh, which is shifted off Γ, lacks the crystal's symmetry. For 107 bulk crystals with that warning, the HSE06 gaps were within 0.1 eV of VASP's. Its effect on the slabs is untested.", "warnings": ["Nothing tests how far the two crystals would react in time, or whether this interface could be grown. Other faces, endings or oxygen contents can give very different values."], "substrate": {"formula": "HfO2", "space_group": "Fm-3m", "lattice_lengths_A": [5.038, 5.038, 5.038], "face": "(111)", "cells_in_the_ending": 1, "outer_planes_before_relaxing": "O, Hf at 0.7 Å, O at 1.5 Å, O at 2.9 Å", "on_the_relaxed_bare_face": "each element's outermost atom lies at a depth of 0.0 Å for O and 0.8 Å for Hf", "hse06_gap_eV": 5.43, "r2scan_rvv10_gap_without_spin_orbit_coupling_eV": 4.29, "spin_orbit_coupling_included": true, "bare_ionisation_energy_eV": 7.87, "bare_electron_affinity_eV": 2.44}, "film": {"formula": "AuSn", "space_group": "P6_3/mmc", "lattice_lengths_A": [4.334, 4.334, 5.586], "face": "(10-11)", "cells_in_the_ending": 1, "outer_planes_before_relaxing": "Au, AuSn at 1.4 Å, Sn at 1.8 Å", "on_the_relaxed_bare_face": "each element's outermost atom lies at a depth of 0.0 Å for Au and 0.5 Å for Sn", "note": "The lattice lengths are the unstrained crystal's, and the bare levels the strained film's.", "bare_work_function_eV": 4.63}, "fit": "3 cells of AuSn(10-11) on 8 of HfO₂(111), with [11-2-3] along [10-1], in 87.9 Å² and 216 atoms; the film is strained by +2.2% and −1.7% in the plane and −0.1% along its normal", "values": {"electron_barrier_eV": 1.68, "hole_barrier_eV": 3.75, "work_of_separation_J_per_m2": 0.58, "shortest_distance_across_A": 2.17, "interface_dipole_eV": 0.51}, "standard_errors": {}, "definitions": {"electron_barrier_eV": "The substrate's conduction edge less the Fermi level.", "hole_barrier_eV": "The Fermi level less the substrate's valence edge.", "work_of_separation_J_per_m2": "The energy to part the interface into two relaxed slabs, with the film still strained.", "shortest_distance_across_A": "The shortest distance between an atom of the substrate and one of the film.", "interface_dipole_eV": "How far joining raises the film's levels against the substrate's, from where a common vacuum level puts them."}, "search": ["the learned potential PET-MAD, with D3's dispersion, relaxed 32 placings of 2 pairs of endings, and has a work of separation of 0.73 J/m² for this one", "HfO₂ ends, before relaxing and in one cell of its face, in O, Hf at 0.7 Å, O at 1.5 Å, O at 2.9 Å", "AuSn ends, before relaxing and in one cell of its face, in Au, AuSn at 1.4 Å, Sn at 1.8 Å"], "other_endings": ["in the same DFT with AuSn ending in AuSn, Sn at 0.5 Å, Au at 1.8 Å, which ranks 0.11 J/m² behind: electron barrier 1.36 eV, hole barrier 4.07 eV, dipole +0.60 eV and work of separation 0.46 J/m², with a bare work function of 4.40 eV for AuSn and Sn–O nearest across (its joined cell's furthest atom, of O, moved 0.92 Å)"], "bonding": "shortest distance across 2.17 Å (Sn–O, the film's atom first); contacts within 1.17 times their covalent radii and 0.7 Å of both atoms' shortest: Sn–O 1.1 per nm² at 2.17 Å, Au–Hf 3.4 per nm² at 3.32–3.60 Å", "structure": {"cell_A": [[-7.125, 0.0, 0.0], [3.562, -12.34, 0.0], [0.0, 0.0, 46.08]], "symbols": "O Hf O O Hf O O Hf O O Hf O O Hf O O Hf O O Hf O O Hf O O Hf O O Hf O O Hf O O Hf O O Hf O O Hf O O Hf O O Hf O O Hf O O Hf O O Hf O O Hf O O Hf O O Hf O O Hf O O Hf O O Hf O O Hf O O Hf O O Hf O O Hf O O Hf O O Hf O O Hf O O Hf O O Hf O O Hf O O Hf O O Hf O O Hf O O Hf O O Hf O O Hf O O Hf O O Hf O O Hf O O Hf O O Hf O O Hf O O Hf O O Hf O O Hf O O Hf O O Hf O O Hf O O Hf O O Hf O O Hf O Sn Au Sn Au Sn Au Sn Au Sn Au Sn Au Sn Au Sn Au Sn Au Sn Au Sn Au Sn Au Sn Au Sn Au Sn Au Sn Au Sn Au Sn Au Sn Au Sn Au Sn Au Sn Au Sn Au Sn Au", "substrate_atoms": 168, "positions_from_the_learned_potential_A": [[-1.78, -7.2, 7.08], [-1.78, -9.26, 7.88], [0.0, -8.23, 8.61], [-1.78, -9.26, 10.01], [-0.01, -8.23, 10.75], [-1.78, -7.2, 11.48], [-0.0, -8.23, 12.95], [-1.78, -7.2, 13.68], [-1.78, -9.26, 14.4], [-1.78, -7.2, 15.86], [-1.78, -9.26, 16.58], [-0.0, -8.23, 17.31], [-1.78, -9.26, 18.77], [0.0, -8.23, 19.49], [-1.78, -7.2, 20.22], [0.01, -8.2, 21.75], [-1.79, -7.18, 22.39], [-1.81, -9.28, 23.14], [-1.79, -7.23, 24.55], [-1.77, -9.2, 25.24], [0.02, -8.17, 26.09], [-3.56, -4.11, 7.08], [-3.57, -6.18, 7.88], [-1.78, -5.14, 8.61], [-3.56, -6.17, 10.01], [-1.79, -5.14, 10.75], [-3.56, -4.12, 11.48], [-1.78, -5.14, 12.95], [-3.56, -4.11, 13.68], [-3.56, -6.17, 14.4], [-3.56, -4.11, 15.86], [-3.56, -6.17, 16.58], [-1.78, -5.14, 17.31], [-3.56, -6.17, 18.77], [-1.78, -5.14, 19.49], [-3.56, -4.11, 20.22], [-1.76, -5.16, 21.67], [-3.56, -4.12, 22.36], [-3.55, -6.11, 23.18], [-3.57, -4.08, 24.65], [-3.58, -6.21, 25.28], [-1.76, -5.17, 26.05], [-5.34, -1.03, 7.08], [-5.35, -3.09, 7.88], [-3.56, -2.06, 8.61], [-5.34, -3.09, 10.01], [-3.57, -2.06, 10.75], [-5.34, -1.03, 11.48], [-3.56, -2.06, 12.95], [-5.34, -1.03, 13.68], [-5.34, -3.09, 14.4], [-5.34, -1.03, 15.86], [-5.34, -3.09, 16.58], [-3.56, -2.06, 17.31], [-5.34, -3.09, 18.77], [-3.56, -2.06, 19.49], [-5.34, -1.03, 20.22], [-3.56, -2.02, 21.7], [-5.35, -1.03, 22.4], [-5.3, -3.14, 23.14], [-5.46, -1.11, 24.57], [-5.3, -3.11, 25.26], [-3.57, -1.97, 26.09], [1.78, -7.2, 7.08], [1.78, -9.26, 7.88], [-3.56, -8.23, 8.61], [1.78, -9.26, 10.01], [-3.57, -8.23, 10.75], [1.78, -7.2, 11.48], [-3.56, -8.23, 12.95], [1.78, -7.2, 13.68], [1.78, -9.26, 14.4], [1.78, -7.2, 15.86], [1.78, -9.26, 16.58], [-3.56, -8.23, 17.31], [1.78, -9.26, 18.77], [-3.56, -8.23, 19.49], [1.78, -7.2, 20.22], [-3.57, -8.18, 21.71], [1.78, -7.18, 22.38], [1.82, -9.3, 23.16], [1.8, -7.23, 24.54], [1.78, -9.23, 25.26], [-3.56, -8.19, 26.11], [0.0, -4.11, 7.08], [-0.0, -6.18, 7.88], [-5.34, -5.14, 8.61], [0.0, -6.17, 10.01], [-5.35, -5.14, 10.75], [-0.0, -4.12, 11.48], [-5.34, -5.14, 12.95], [0.0, -4.11, 13.68], [-0.0, -6.17, 14.4], [0.0, -4.11, 15.86], [-0.0, -6.17, 16.58], [-5.34, -5.14, 17.31], [-0.0, -6.17, 18.77], [-5.34, -5.14, 19.49], [0.0, -4.11, 20.22], [-5.36, -5.17, 21.68], [-0.0, -4.12, 22.39], [-0.0, -6.09, 23.23], [0.0, -3.94, 24.63], [0.01, -6.18, 25.32], [-5.37, -5.18, 26.07], [-1.78, -1.03, 7.08], [-1.78, -3.09, 7.88], [0.0, -2.06, 8.61], [-1.78, -3.09, 10.01], [-0.01, -2.06, 10.75], [-1.78, -1.03, 11.48], [-0.0, -2.06, 12.95], [-1.78, -1.03, 13.68], [-1.78, -3.09, 14.4], [-1.78, -1.03, 15.86], [-1.78, -3.09, 16.58], [-0.0, -2.06, 17.31], [-1.78, -3.09, 18.77], [0.0, -2.06, 19.49], [-1.78, -1.03, 20.22], [-0.0, -2.04, 21.74], [-1.79, -1.03, 22.38], [-1.82, -3.14, 23.14], [-1.68, -1.1, 24.56], [-1.82, -3.11, 25.26], [-0.04, -1.96, 26.38], [0.0, -10.28, 7.08], [-3.57, -0.01, 7.88], [1.78, -11.31, 8.61], [-3.56, -0.0, 10.01], [1.78, -11.31, 10.75], [-0.0, -10.29, 11.48], [1.78, -11.31, 12.95], [0.0, -10.28, 13.68], [-3.56, -0.0, 14.4], [0.0, -10.28, 15.86], [-3.56, -0.0, 16.58], [1.78, -11.31, 17.31], [-3.56, -0.0, 18.77], [1.78, -11.31, 19.49], [0.0, -10.28, 20.22], [1.75, -11.33, 21.69], [-0.0, -10.29, 22.39], [-3.56, -0.01, 23.24], [-0.01, -10.22, 24.58], [0.03, -12.33, 25.3], [1.75, -11.36, 26.05], [-3.56, -10.28, 7.08], [-0.0, -0.01, 7.88], [-1.78, -11.31, 8.61], [0.0, -0.0, 10.01], [-1.79, -11.31, 10.75], [-3.56, -10.29, 11.48], [-1.78, -11.31, 12.95], [-3.56, -10.28, 13.68], [-0.0, -0.0, 14.4], [-3.56, -10.28, 15.86], [-0.0, -0.0, 16.58], [-1.78, -11.31, 17.31], [-0.0, -0.0, 18.77], [-1.78, -11.31, 19.49], [-3.56, -10.28, 20.22], [-1.75, -11.33, 21.7], [-3.56, -10.28, 22.38], [-3.57, -12.27, 23.15], [-3.53, -10.27, 24.65], [3.55, -12.31, 25.25], [-1.73, -11.38, 26.09], [-5.43, -0.98, 39.0], [2.84, -11.8, 38.7], [-1.72, -1.99, 38.59], [-1.73, -11.04, 37.27], [3.03, -11.84, 35.91], [-1.74, -2.09, 35.71], [-4.16, -0.59, 35.48], [-6.57, -1.41, 34.13], [-1.86, -2.22, 32.81], [-4.29, -0.69, 32.62], [-3.14, -11.55, 32.3], [1.54, -12.29, 31.08], [-4.52, -0.82, 29.85], [-3.4, -11.76, 29.41], [-0.5, -1.91, 28.47], [-0.95, -10.92, 28.26], [-4.24, -5.09, 39.0], [0.47, -3.57, 38.7], [-0.54, -6.1, 38.59], [-4.1, -2.81, 37.27], [0.65, -3.62, 35.91], [-0.55, -6.21, 35.71], [-2.97, -4.7, 35.48], [-5.39, -5.52, 34.13], [-0.7, -6.38, 32.88], [-3.07, -4.81, 32.62], [-5.47, -3.31, 32.33], [-0.71, -4.2, 31.07], [-3.27, -4.98, 29.86], [-5.61, -3.44, 29.43], [0.4, -5.99, 29.16], [-3.05, -2.68, 28.46], [-3.05, -9.2, 39.0], [1.66, -7.69, 38.7], [0.65, -10.21, 38.59], [-2.91, -6.92, 37.27], [1.84, -7.73, 35.91], [0.63, -10.32, 35.71], [-1.78, -8.81, 35.48], [-4.2, -9.63, 34.13], [0.46, -10.42, 32.87], [-1.94, -8.94, 32.62], [-4.33, -7.42, 32.33], [0.37, -8.24, 31.05], [-2.17, -9.14, 29.86], [-4.48, -7.58, 29.43], [1.43, -10.15, 29.16], [-1.99, -6.87, 28.35]], "relaxed_positions_A": [[-1.78, -7.2, 7.08], [-1.78, -9.26, 7.88], [0.0, -8.23, 8.61], [-1.78, -9.26, 10.01], [-0.01, -8.23, 10.75], [-1.78, -7.2, 11.48], [0.0, -8.23, 12.95], [-1.78, -7.2, 13.68], [-1.78, -9.26, 14.4], [-1.78, -7.2, 15.86], [-1.78, -9.26, 16.58], [0.0, -8.23, 17.31], [-1.78, -9.26, 18.77], [0.0, -8.23, 19.49], [-1.78, -7.2, 20.22], [0.01, -8.18, 21.74], [-1.78, -7.18, 22.42], [-1.8, -9.29, 23.11], [-1.81, -7.27, 24.54], [-1.78, -9.21, 25.28], [0.04, -8.15, 26.07], [-3.56, -4.11, 7.08], [-3.57, -6.18, 7.88], [-1.78, -5.14, 8.61], [-3.56, -6.17, 10.01], [-1.79, -5.14, 10.75], [-3.56, -4.12, 11.48], [-1.78, -5.14, 12.95], [-3.56, -4.11, 13.68], [-3.56, -6.17, 14.4], [-3.56, -4.11, 15.86], [-3.56, -6.17, 16.58], [-1.78, -5.14, 17.31], [-3.56, -6.17, 18.77], [-1.78, -5.14, 19.49], [-3.56, -4.11, 20.22], [-1.76, -5.19, 21.66], [-3.56, -4.12, 22.41], [-3.55, -6.09, 23.2], [-3.58, -4.04, 24.66], [-3.58, -6.2, 25.32], [-1.76, -5.17, 25.97], [-5.34, -1.03, 7.08], [-5.35, -3.09, 7.88], [-3.56, -2.06, 8.61], [-5.34, -3.09, 10.01], [-3.57, -2.06, 10.75], [-5.34, -1.03, 11.48], [-3.56, -2.06, 12.95], [-5.34, -1.03, 13.68], [-5.34, -3.09, 14.4], [-5.34, -1.03, 15.86], [-5.34, -3.09, 16.58], [-3.56, -2.06, 17.31], [-5.34, -3.09, 18.77], [-3.56, -2.06, 19.49], [-5.34, -1.03, 20.22], [-3.57, -2.0, 21.69], [-5.35, -1.03, 22.41], [-5.3, -3.16, 23.11], [-5.48, -1.13, 24.5], [-5.32, -3.07, 25.29], [-3.61, -1.92, 26.04], [1.78, -7.2, 7.08], [1.78, -9.26, 7.88], [-3.56, -8.23, 8.61], [1.78, -9.26, 10.01], [-3.57, -8.23, 10.75], [1.78, -7.2, 11.48], [-3.56, -8.23, 12.95], [1.78, -7.2, 13.68], [1.78, -9.26, 14.4], [1.78, -7.2, 15.86], [1.78, -9.26, 16.58], [-3.56, -8.23, 17.31], [1.78, -9.26, 18.77], [-3.56, -8.23, 19.49], [1.78, -7.2, 20.22], [-3.57, -8.16, 21.71], [1.78, -7.18, 22.41], [1.8, -9.31, 23.13], [1.82, -7.25, 24.52], [1.79, -9.22, 25.28], [-3.57, -8.18, 26.11], [0.0, -4.11, 7.08], [-0.0, -6.18, 7.88], [-5.34, -5.14, 8.61], [0.0, -6.17, 10.01], [-5.35, -5.14, 10.75], [-0.0, -4.12, 11.48], [-5.34, -5.14, 12.95], [0.0, -4.11, 13.68], [0.0, -6.17, 14.4], [0.0, -4.11, 15.86], [0.0, -6.17, 16.58], [-5.34, -5.14, 17.31], [0.0, -6.17, 18.77], [-5.34, -5.14, 19.49], [0.0, -4.11, 20.22], [-5.37, -5.19, 21.66], [-0.01, -4.11, 22.45], [-0.01, -6.08, 23.27], [-0.01, -3.87, 24.62], [0.01, -6.2, 25.38], [-5.37, -5.2, 26.02], [-1.78, -1.03, 7.08], [-1.78, -3.09, 7.88], [0.0, -2.06, 8.61], [-1.78, -3.09, 10.01], [-0.01, -2.06, 10.75], [-1.78, -1.03, 11.48], [0.0, -2.06, 12.95], [-1.78, -1.03, 13.68], [-1.78, -3.09, 14.4], [-1.78, -1.03, 15.86], [-1.78, -3.09, 16.58], [0.0, -2.06, 17.31], [-1.78, -3.09, 18.77], [0.0, -2.06, 19.49], [-1.78, -1.03, 20.22], [-0.0, -2.03, 21.74], [-1.78, -1.02, 22.42], [-1.84, -3.16, 23.11], [-1.67, -1.14, 24.54], [-1.83, -3.1, 25.32], [0.03, -1.91, 26.34], [0.0, -10.28, 7.08], [-3.57, -0.01, 7.88], [1.78, -11.31, 8.61], [-3.56, -0.0, 10.01], [1.78, -11.31, 10.75], [-0.0, -10.29, 11.48], [1.78, -11.31, 12.95], [0.0, -10.28, 13.68], [-3.56, 0.0, 14.4], [0.0, -10.28, 15.86], [-3.56, 0.0, 16.58], [1.78, -11.31, 17.31], [-3.56, 0.0, 18.77], [1.78, -11.31, 19.49], [0.0, -10.28, 20.22], [1.74, -11.35, 21.66], [0.0, -10.29, 22.43], [-3.56, 0.01, 23.26], [-0.01, -10.18, 24.58], [0.03, -12.31, 25.34], [1.78, -11.37, 25.97], [-3.56, -10.28, 7.08], [-0.0, -0.01, 7.88], [-1.78, -11.31, 8.61], [0.0, -0.0, 10.01], [-1.79, -11.31, 10.75], [-3.56, -10.29, 11.48], [-1.78, -11.31, 12.95], [-3.56, -10.28, 13.68], [0.0, 0.0, 14.4], [-3.56, -10.28, 15.86], [0.0, 0.0, 16.58], [-1.78, -11.31, 17.31], [0.0, 0.0, 18.77], [-1.78, -11.31, 19.49], [-3.56, -10.28, 20.22], [-1.75, -11.35, 21.68], [-3.56, -10.27, 22.42], [-3.58, -12.24, 23.14], [-3.54, -10.22, 24.62], [3.56, -12.32, 25.27], [-1.76, -11.39, 25.97], [-5.37, -1.13, 38.95], [2.9, -11.96, 38.65], [-1.66, -2.14, 38.54], [-1.67, -11.19, 37.23], [3.09, -12.0, 35.86], [-1.68, -2.25, 35.66], [-4.1, -0.74, 35.43], [-6.51, -1.56, 34.08], [-1.77, -2.31, 32.7], [-4.22, -0.8, 32.55], [-3.05, -11.66, 32.21], [1.62, -12.36, 30.99], [-4.43, -0.85, 29.74], [-3.31, -11.73, 29.32], [-0.41, -1.87, 28.47], [-0.81, -10.94, 28.2], [-4.18, -5.24, 38.95], [0.53, -3.73, 38.65], [-0.47, -6.25, 38.54], [-4.04, -2.97, 37.23], [0.71, -3.77, 35.86], [-0.49, -6.36, 35.66], [-2.91, -4.86, 35.43], [-5.33, -5.68, 34.08], [-0.62, -6.47, 32.78], [-3.02, -4.93, 32.55], [-5.4, -3.4, 32.24], [-0.64, -4.28, 31.01], [-3.24, -5.03, 29.76], [-5.52, -3.42, 29.34], [0.49, -5.98, 29.09], [-2.9, -2.73, 28.44], [-2.99, -9.36, 38.95], [1.72, -7.84, 38.65], [0.71, -10.37, 38.54], [-2.85, -7.08, 37.23], [1.9, -7.89, 35.86], [0.69, -10.48, 35.66], [-1.72, -8.97, 35.43], [-4.14, -9.79, 34.08], [0.52, -10.5, 32.79], [-1.9, -9.02, 32.56], [-4.29, -7.53, 32.24], [0.42, -8.33, 30.97], [-2.13, -9.18, 29.77], [-4.44, -7.58, 29.36], [1.53, -10.15, 29.09], [-1.88, -6.89, 28.37]], "largest_force_eV_per_A": 0.057}, "run_times": ["structure search with the learned potential PET-MAD and D3 (216 atoms): 692 s on 16 vCPUs (AMD EPYC).", "r²SCAN+rVV10 potentials and edges of a bulk crystal in our DFT code (3 atoms): 7 s on 16 vCPUs (Intel Xeon).", "HSE06 band edges of a bulk crystal in our DFT code (3 atoms): 8 s on 16 vCPUs (Intel Xeon).", "r²SCAN+rVV10 relaxation of a slab in our DFT code, 5 runs (48 to 216 atoms): 66 to 1,637 s each on 16 vCPUs (AMD EPYC).", "r²SCAN+rVV10 single point of a slab in our DFT code, 3 runs (168 to 216 atoms): 152 to 1,306 s each on 60 vCPUs (AMD EPYC, Intel Xeon).", "r²SCAN+rVV10 single point of a slab in our DFT code, 2 runs (48 atoms): 136 to 139 s each on 16 vCPUs (AMD EPYC, Intel Xeon)."]}